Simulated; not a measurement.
{"formula": "K3Mg2AsO6", "space_group": "C2/m", "property": "band gap", "method": {"name": "HSE06, without phonons or spin–orbit coupling, but for the values that name the coupling", "program": "dft", "known_error": "In our tests on crystals other than halides to which it gave 4 to 6 eV, HSE06 missed 14 measured band gaps by 0.4 eV on average, nearly always too narrow, and 28 edges of absorption by as much, either way."}, "notes": ["Coordinates of k are in the reciprocal axes of the conventional cell."], "values": {"band_gap_eV": 4.88, "gap_type": "indirect", "valence_top_at": "zone-boundary point k = (0, 1, 0.5)", "conduction_bottom_at": "Γ", "least_direct_gap_eV": 5.12, "least_direct_gap_at": "Γ", "band_gap_with_spin_orbit_eV": 4.88}, "structure": {"cell": {"a": 5.311, "b": 9.202, "c": 6.256, "beta": 106.4}, "sites": [["K", "2a", 0, 0, 0], ["K", "4g", 0, 0.3266, 0], ["As", "2d", 0, 0.5, 0.5], ["Mg", "4h", 0, 0.1664, 0.5], ["O", "4i", 0.2601, 0, 0.6733], ["O", "8j", 0.2065, 0.351, 0.6702]], "relaxed_in": "r²SCAN", "starting_structure": "a guess, made by putting other elements into a known structure and scaling its cell"}, "ground_state": {"method": "r²SCAN", "program": "dft", "energy_above_hull_meV_per_atom": 217, "band_gap_eV": 3.79, "magnetic_order": "none"}, "notes_on_the_results": {"notes": ["Spin–orbit coupling doesn't change the gap in r²SCAN on this structure, and so is taken not to change HSE06's."]}, "run_times": {"this_property": ["HSE06 single point with band energies (12 atoms, 36 k-points, bands at 3 k-points): 9 s on 16 vCPUs (Intel Xeon).", "r²SCAN+SOC single point with band energies (12 atoms, 80 k-points, with a search for the band edges over many further k-points): 28 s on 16 vCPUs (Intel Xeon).", "Together these used 9.9 vCPU-minutes.", "Of these, the runs added for a study of the band edges with spin–orbit coupling (methods run: r²SCAN+SOC) used 7.5 vCPU-minutes.", "A calculation may also rest on runs that weren't added for it."]}}